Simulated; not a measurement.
{"formula": "Li2AgP2O7", "space_group": "C2/c", "property": "band gap", "method": {"name": "HSE06, without phonons or spin–orbit coupling", "program": "dft", "known_error": "We have no test on such magnets, and in our tests on 44 magnetic insulators of 3d metals HSE06 missed the measured gap by 0.7 eV on average."}, "notes": ["Coordinates of k are in the reciprocal axes of the conventional cell.", "The remaining notes are on the crystal's structure and ground state.", "r²SCAN can choose the wrong magnetic order, or give one to a crystal that really has none."], "values": {"band_gap_eV": 2.39, "gap_type": "indirect", "valence_top_at": "zone-boundary point k = (0.5, 0.5, −0.5)", "conduction_bottom_at": "zone-boundary point k = (1, 0, −0.5)", "least_direct_gap_eV": 2.44, "least_direct_gap_at": "zone-boundary point k = (0.5, 0.5, −0.5)", "sizes_of_the_largest_moments_within_atomic_spheres_μB": {"Ag": 0.54}}, "structure": {"cell": {"a": 15.496, "b": 5.063, "c": 8.835, "beta": 115.65}, "sites": [["Li", "8f", 0.1913, 0.1433, 0.0515], ["Ag", "4a", 0, 0, 0], ["P", "8f", 0.1046, 0.3711, 0.3148], ["O", "4e", 0, 0.5087, 0.25], ["O", "8f", 0.1089, 0.1555, 0.4392], ["O", "8f", 0.1105, 0.2527, 0.1596], ["O", "8f", 0.1767, 0.4132, 0.8891]], "relaxed_in": "r²SCAN", "starting_structure": "a guess, made by putting other elements into another crystal's structure, and relaxing or resizing it with learned potentials"}, "ground_state": {"method": "r²SCAN", "program": "dft", "energy_above_hull_meV_per_atom": 0, "band_gap_eV": 0.97, "magnetic_order": "antiferromagnetic"}, "run_times": {"this_property": ["HSE06 single point with band energies (24 atoms, 30 k-points, bands at 5 k-points, spin-polarised): 50 s on 16 vCPUs (Intel Xeon)."]}}